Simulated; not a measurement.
{"property": "local vibrational modes of a defect", "host": "zinc-blende ZnSe", "formula": "ZnSe", "defect": "N on a site of Se paired with an interstitial H", "symbol": "N_Se–H_i", "charge": "0", "space_group_of_the_host": "F-43m", "series": ["Local modes of an interstitial H paired with another defect, in zinc-blende ZnSe", "Local modes of N_Se–H_i in zinc-blende ZnSe, by charge", "Local modes of N_Se–H_i(0) across hosts"], "method": "Every value is calculated by DFT, and not measured, in the plane-wave PAW program VASP 6.6.1, and is in the meta-GGA r²SCAN unless it's under another method's name. The cell has 64 sites, on the lattice of r²SCAN in our DFT code, with a shifted 2×2×2 k-mesh, a cutoff of 500 eV and the PAW files H_GW, N_GW_new, Se_GW and Zn_GW. Each run began with a rough one in PBEsol. The form and spin that it starts from were the lowest at this charge in HSE06, in a search of many sites, shapes and spins in our DFT code, on an earlier build, in which this charge is stable for some Fermi levels. That leaves out states whose carrier spreads into the host's bands. Such a search misses a lower form in about 4% of cases. r²SCAN relaxed that start, and moved each light atom (H#1 and N#2) by ±0.02 Å along three axes. The other force constants began as the perfect supercell's in r²SCAN, with guessed springs for new bonds. Those that a local mode needs were then calculated, by further moves along it, until at least 95% of it lay along calculated moves. That analysis is by our own code. To compare methods, r²SCAN, the screened hybrid HSE06 and the GGAs PBEsol and RPBE were each set to relax the defect in a cell of 64 sites with one k-point, and to move it there along the highest of those modes, up to three (only the highest of a degenerate set), allowing for a small change in their shape. All keep that one lattice. Each method's own would change its values. A stretch's anharmonic levels solve Schrödinger's equation on r²SCAN's curve along that mode alone. That leaves out its coupling to bends, rotation and the neighbours' own motion, which matters most for H between two atoms or in a strong hydrogen bond. There is no dispersion term, spin–orbit coupling, temperature or zero-point expansion of the lattice.", "lab_check": "For modes of H, r²SCAN passed a check against 43 measured lines, mostly stretches, in Si, Ge, III–V and II–VI compounds and oxides. Taking the anharmonic fundamental where one is given, it was 3.3% off on average and 12% at worst, and its changes between defects in one host were 15% off, with the right sign in all 61 that were over 3%. Ten of those stretches have only a harmonic value, which was 5% too high on average. With the same anharmonic shifts, HSE06 was about 4% off (mostly too high), PBEsol 6% (mostly too low) and RPBE 3%. For modes of heavier atoms, r²SCAN passed a check against 45 measured lines in semiconductors, with none in an oxide. It found no mode for one. Its harmonic values of the rest were 2.0% off on average and 9% at worst, and its changes between defects in one host were 8% off, with the right sign in 269 of the 270 that were over 3%. HSE06 was about 2% off, and PBEsol and RPBE 3 to 4% too low. Over both H and heavier atoms, 45 isotope shifts were 4.6% off. Most of the measured lines were read in abstracts, reviews and tables, and no mode in a gap of the host's bands was among them.", "known_error": "No larger cell was tried in this host. In silicon, a cell of this size with this k-mesh mostly gave wavenumbers up to 3% lower than one of 216 sites, and another structure for H beside Pt or Ag. Harder PAW files at 950 eV changed 115 defects' modes by 0.5% on average and 7% at most. Moving every atom changed three defects' by at most 0.2%. A mode near a band's edge can count as local in one cell and not in another, and one can be missed if it's weakly localised, above all in a gap, or if it lies mostly on a displaced neighbour. Under 1,000 cm⁻¹ HSE06's values, which come from its forces, are now and then rough. ", "definitions": "A local mode here lies outside the perfect crystal's phonon bands (over 1% above their top, or in a gap and 2.5% clear of them), and has at least 30% of its kinetic energy on the light atoms and their neighbours. The defect's other atoms may have modes of their own, which are given apart, and only where they were calculated and lie over 2% above the bands. The point group is that of the atoms within about 3 Å of the defect, to 0.05 Å. Modes that it makes degenerate are given as one, at their mean, since the cell's shape and its k-points can split them, and can lower the point group too. Wavenumbers are harmonic unless they're called anharmonic, and are for each element's commonest isotope. Whether a mode shows in infrared absorption or Raman scattering isn't calculated. A light atom's force constants and own wavenumbers are with every other atom held, along its three principal axes, and aren't lines of a spectrum. Its quartiles are those of the wavenumbers among which its kinetic energy along that axis is shared once all atoms move. Inside the host's bands these are rough, since they rest mostly on the perfect crystal's force constants, and are no sharp lines. A small v is a vacancy.", "structure_in_r²SCAN": {"shape": "One H lies between the sites, with 1 N at 1.03 Å and 4 Zn at 2.44 to 2.45 Å. One N lies 0.34 Å from a 4-fold site of Se, with 1 H at 1.03 Å and 3 Zn at 1.99 Å. Those two atoms are 1.03 Å apart.", "point_group": "C3v", "atoms_Å": {"H#1": "0.000 0.000 0.000", "N#2": "0.592 0.592 0.592", "Zn#3": "-0.702 1.657 1.657", "Zn#4": "1.658 1.657 -0.702", "Zn#5": "1.657 -0.702 1.658", "Zn#6": "-1.410 -1.411 -1.410"}, "largest_force_left_eV/Å": 0.006}, "electrons_in_r²SCAN": {"net_spin_μB": 0, "least_gap_within_one_spin_at_the_k_point_eV": 2.78, "energies_of_other_net_spins_above_it_unrelaxed_with_64_sites_and_one_k_point_eV": {"2 μB": 2.74}}, "top_of_the_host's_phonon_bands_in_r²SCAN": "248 cm⁻¹, from the force constants of a perfect cell of 216 sites. Those lack the long-range field of the longest longitudinal optical waves, which may lie higher, or in a gap. Without that field a gap among the optical bands can also close, and a mode in it then isn't listed.", "local_modes": [{"r²SCAN_wavenumber_cm⁻¹": 3352, "degeneracy": 1, "lies": "1249% above the host's phonon bands", "motion": "It mainly stretches N#2–H#1.", "shares_of_its_kinetic_energy": {"H#1": 0.94, "N#2": 0.06}, "moves_for_a_longest_of_1": {"H#1": "-0.58 -0.58 -0.58", "N#2": "0.04 0.04 0.04"}, "changes_of_bonds_with_those_moves": {"H#1–N#2": 1.07}, "direction_of_H#1's_move": "0° from a ⟨111⟩ direction", "isotopes_in_r²SCAN": [{"change": "D in place of H at H#1", "wavenumber_cm⁻¹": 2446, "shift_cm⁻¹": -905.5, "ratio_of_H's_to_D's": 1.37}, {"change": "¹⁵N in place of ¹⁴N at N#2", "wavenumber_cm⁻¹": 3344, "shift_cm⁻¹": -7.1}], "anharmonic_in_r²SCAN": {"fundamental_cm⁻¹": 3193, "change_from_the_harmonic_%": -4.7, "first_overtone_cm⁻¹": 6224, "fundamental_with_D_cm⁻¹": 2362, "ratio_of_H's_to_D's": 1.352, "change_in_N#2–H#1_in_Å_and_energy_in_eV": ["-0.263 2.580", "-0.132 0.455", "0.000 0.000", "0.132 0.255", "0.263 0.784", "0.395 1.376"]}, "by_method_with_64_sites_and_one_k_point_cm⁻¹": {"r²SCAN": 3364, "HSE06": 3440, "PBEsol": 3267, "RPBE": 3320}, "methods'_range_as_%_of_their_mean": 5.2}, {"r²SCAN_wavenumber_cm⁻¹": 818, "degeneracy": 2, "split_in_this_cell_into_cm⁻¹": [818, 818], "lies": "229% above the host's phonon bands", "motion": "H#1 moves across its bond to N#2: a bend, or wag.", "shares_of_its_kinetic_energy": {"H#1": 0.9, "N#2": 0.1}, "isotopes_in_r²SCAN": [{"change": "D in place of H at H#1", "no_value": "It then mixes with other modes, or no longer counts as local."}, {"change": "¹⁵N in place of ¹⁴N at N#2", "wavenumber_cm⁻¹": 816, "shift_cm⁻¹": -2.6}], "by_method_with_64_sites_and_one_k_point_cm⁻¹": {"r²SCAN": 827, "HSE06": 846, "PBEsol": 815, "RPBE": 811}, "methods'_range_as_%_of_their_mean": 4.2}, {"r²SCAN_wavenumber_cm⁻¹": 514, "degeneracy": 2, "split_in_this_cell_into_cm⁻¹": [514, 514], "lies": "107% above the host's phonon bands", "shares_of_its_kinetic_energy": {"N#2": 0.81, "H#1": 0.09, "Zn#3": 0.03, "Zn#4": 0.03, "Zn#5": 0.03}, "isotopes_in_r²SCAN": [{"change": "D in place of H at H#1", "wavenumber_cm⁻¹": 478, "shift_cm⁻¹": -36.1, "ratio_of_H's_to_D's": 1.075}, {"change": "¹⁵N in place of ¹⁴N at N#2", "wavenumber_cm⁻¹": 500, "shift_cm⁻¹": -14.2}], "by_method_with_64_sites_and_one_k_point_cm⁻¹": {"r²SCAN": 514, "HSE06": 522, "PBEsol": 504, "RPBE": 507}, "methods'_range_as_%_of_their_mean": 3.6}, {"r²SCAN_wavenumber_cm⁻¹": 392, "degeneracy": 1, "lies": "58% above the host's phonon bands", "shares_of_its_kinetic_energy": {"N#2": 0.78, "H#1": 0.05, "Zn#3": 0.05, "Zn#4": 0.05, "Zn#5": 0.05}, "moves_for_a_longest_of_1": {"H#1": "-0.56 -0.56 -0.56", "N#2": "-0.58 -0.58 -0.58", "Zn#3": "-0.04 0.08 0.08", "Zn#4": "0.08 0.08 -0.04", "Zn#5": "0.08 -0.04 0.08"}, "changes_of_bonds_with_those_moves": {"N#2–Zn#5": 0.36, "N#2–Zn#3": 0.35, "N#2–Zn#4": 0.36}, "direction_of_N#2's_move": "0° from a ⟨111⟩ direction", "isotopes_in_r²SCAN": [{"change": "D in place of H at H#1", "wavenumber_cm⁻¹": 382, "shift_cm⁻¹": -10.0, "ratio_of_H's_to_D's": 1.026}, {"change": "¹⁵N in place of ¹⁴N at N#2", "wavenumber_cm⁻¹": 381, "shift_cm⁻¹": -10.3}]}], "light_atoms_in_r²SCAN": [{"atom": "H#1", "neighbours_Å": {"N#2": 1.025}, "principal_axes": [{"axis": "-0.58 -0.58 -0.58", "force_constant_eV/Å²": 39.0, "own_wavenumber_cm⁻¹": 3244, "quartiles_cm⁻¹": [3350, 3350, 3350]}, {"axis": "-0.43 -0.38 0.82", "force_constant_eV/Å²": 2.31, "own_wavenumber_cm⁻¹": 790, "quartiles_cm⁻¹": [820, 820, 820]}, {"axis": "-0.69 0.72 -0.03", "force_constant_eV/Å²": 2.31, "own_wavenumber_cm⁻¹": 789, "quartiles_cm⁻¹": [820, 820, 820]}], "harmonic_zero_point_energy_saved_by_D_meV": 85}, {"atom": "N#2", "neighbours_Å": {"H#1": 1.025, "Zn#5": 1.986, "Zn#3": 1.986, "Zn#4": 1.986}, "principal_axes": [{"axis": "-0.58 -0.58 -0.58", "force_constant_eV/Å²": 43.4, "own_wavenumber_cm⁻¹": 918, "quartiles_cm⁻¹": [390, 390, 390]}, {"axis": "0.49 -0.81 0.32", "force_constant_eV/Å²": 14.5, "own_wavenumber_cm⁻¹": 531, "quartiles_cm⁻¹": [510, 510, 510]}, {"axis": "-0.65 -0.10 0.75", "force_constant_eV/Å²": 14.5, "own_wavenumber_cm⁻¹": 531, "quartiles_cm⁻¹": [510, 510, 510]}]}], "bonds_by_method_with_64_sites_and_one_k_point_Å": {"H#1–N#2": {"r²SCAN": 1.024, "HSE06": 1.02, "PBEsol": 1.036, "RPBE": 1.029}}, "host_crystal": {"primitive_cell_Å": ["2.8333 -2.8333 0.0000", "-2.8333 0.0000 -2.8333", "2.8333 2.8333 0.0000"], "supercell_matrices": {"64 sites": [[-2, 0, 2], [-2, 0, -2], [-2, -4, -2]]}}, "run_times": ["r²SCAN relaxation, force constants and local modes, in VASP, in the small cell, on a 2×2×2 k-mesh (65 atoms): 11,745 s on 32 vCPUs (Intel Xeon).", "r²SCAN relaxation and displacements, in VASP, in the small cell (65 atoms): 1,142 s on 16 vCPUs (AMD EPYC).", "HSE06 relaxation and displacements, in VASP, in the small cell (65 atoms): 2,679 s on 32 vCPUs (AMD EPYC).", "PBEsol relaxation and displacements, in VASP, in the small cell (65 atoms): 463 s on 16 vCPUs (AMD EPYC).", "RPBE relaxation and displacements, in VASP, in the small cell (65 atoms): 511 s on 16 vCPUs (AMD EPYC).", "r²SCAN single point at another spin, in VASP, in the small cell (65 atoms): 107 s on 32 vCPUs (Intel Xeon)."]}